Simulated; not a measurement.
{"formula": "Ti6Mn5Rh", "space_group": "Immm", "property": "magnetic ground state among collinear orders", "method": {"name": "r²SCAN", "program": "dft", "known_error": "On metals of V to Ni other than oxides and halides in our tests, it told rightly whether a magnet has a net moment or is an antiferromagnet in 82 of 96, made strong magnets' net moments 14% too large on average, and gave moments to 13 of 22 that have no magnetic order. Its competing phases and elements may have used any of our builds. Put on one zero, their energies agreed within 0.13 meV per atom in nine of ten, but about one magnetic run in fifty ended in another state."}, "notes": ["The moments are spins alone, and a site's is that within a sphere whose radius is about 0.4 of its atom's shortest bond.", "A label such as Ti1 counts that element's sites, in the structure's order.", "Moments that are too large can reverse the polarisation's sign, as they do in iron.", "In our tests r²SCAN made most magnetic metals' net moments too large, a few by over half. A weak moment can be several times too large, and even a large one may not be real."], "caution": "Some of these results are doubtful; see the notes after them.", "structure": {"cell": {"a": 4.275, "b": 6.047, "c": 12.751}, "sites": [["Ti", "4g", 0, 0.2449, 0], ["Ti", "8l", 0, 0.2526, 0.3309], ["Mn", "2b", 0, 0.5, 0.5], ["Mn", "4i", 0, 0, 0.1655], ["Mn", "4j", 0.5, 0, 0.331], ["Rh", "2c", 0.5, 0.5, 0]], "relaxed_in": "r²SCAN", "starting_structure": "a guess, made by putting other elements into another crystal's structure, and relaxing or resizing it with learned potentials"}, "values": {"magnetic_order": "ferrimagnetic", "kind_of_order_is_decided_in_this_method": true, "net_moment_μB_per_formula_unit": 3.33, "magnetisation_T": 0.24, "site_moments_μB": {"Ti1": -0.65, "Ti2": -0.67, "Mn1": 1.78, "Mn2": 1.84, "Mn3": 1.67, "Rh": 0.09}, "spin_polarisation_at_fermi_level_percent": -73, "list_of_orders": [{"order": "the ground state's order (spins opposed in all of the Mn3–Ti2 pairs at 2.55 Å and all of the Mn2–Ti1 pairs at 2.58 Å)", "energy_meV_per_magnetic_atom": 0}, {"order": "spins opposed in none of the Mn3–Ti2 pairs at 2.55 Å and all of the Mn2–Ti1 pairs at 2.58 Å (0.2 to 0.5 μB on Ti and 0.5 to 2.0 μB on Mn)", "energy_meV_per_magnetic_atom": 79}, {"order": "no moments", "energy_meV_per_magnetic_atom": 153}]}, "ground_state": {"method": "r²SCAN", "program": "dft", "energy_above_hull_meV_per_atom": 6}, "notes_on_the_results": {"notes": ["By their coarse meshes of k-points, the list's energies can be several meV off.", "The polarisation is averaged over about 0.1 eV, and is negative since it favours the minority spin.", "This is the lowest state found from 79 collinear starts. The list's distances and energies, per Mn, are from rougher runs with fewer k-points, on the structure relaxed from parallel spins. Some spins of a parallel start turned over by themselves, so there is no relaxed parallel state to compare with."]}}